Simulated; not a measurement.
{"material": "P6₃/mmc Cd(0001) on Pca2₁ ZrO₂(210)", "family": "metals on semiconductors and insulators", "design": {"substrate": "ZrO2 Pca2_1", "film": "Cd", "fit": 1}, "method": "One abrupt interface between two stoichiometric slabs in vacuum, at 0 K, with the film strained to the substrate. Indices are on the axes of each space group's standard setting. Each crystal was relaxed beforehand in r²SCAN+rVV10 in VASP. The learned potential PET-MAD ranked its faces and endings, and with D3 chose the arrangement, and but for magnetic metals and some other magnets set the film's thinning and inner displacements and each slab's far face, which DFT holds as they are. r²SCAN+rVV10 in our DFT code (PAW, 480 eV, dipole correction) relaxed up to 6 Å on each side of the interface, and the same atoms of each slab alone, for up to three pairs of endings. The values are those of the pair with the highest work of separation less the cost of its two cuts, which is the potential's less what the bare slabs gain in DFT. Band edges are those of the unstrained bulk crystals in HSE06, plus any spin–orbit shift from r²SCAN in VASP, lined up by the atoms' potentials in each slab's middle, and followed to the interface along any field there.", "check_against_measurements": {"summary": "The barriers were compared with published measurements on 249 pairs, whatever face was measured and with a pair's two barriers related by its measured gap, and were 0.45 eV off for electrons and 0.53 for holes (root mean square), with the largest misses on wide gaps. Their differences between two substrates under one metal beat predicting none, though for electrons only narrowly without the gaps of over 5 eV, but those between two metals on one substrate didn't: they were 0.44 eV off against 0.38, though 70% of those measured at 0.2 eV or more had the right sign. The works were compared with those of 62 pairs, mostly from liquid drops on ceramics or glass and then raised by 28% (the median by which the solid metals' calculated surface energies exceed their liquids' measured surface tensions), and were 0.76 J/m² too high on average, most of all on nitrides, SiC and diamond, and their differences were worse than predicting none (1.04 against 0.54 J/m²). The dipole is unchecked. Where two metals' barriers were calculated to differ by 0.65 eV or more, the measured difference was typically a third of that, so a ranking of metals is the calculation's, and may not hold in real contacts. The 25 electron barriers that were calculated at 0.6 eV or less, with 1.5 eV or more for holes, were 0.5 eV too low on average. About a fifth of the library was added after this comparison: most of its magnets, ordered alloys and semimetals, every crystal of over 24 atoms, and those with Pr, Nd or a noble gas. Eleven electron barriers with those metals, seven of them Cr's, were then 0.77 eV off, or 0.43 without Cr on BN, which was 2.2 eV too low. Three more were stopped unfinished.", "properties": {"electron barrier": {"bar": "missed, with an error in a change of substrate of 0.63 eV, against a bar of 0.40 and 1.31 for predicting no change", "least_change_taken_as_resolved": "0.65 eV"}, "hole barrier": {"bar": "missed, with an error in a change of substrate of 0.80 eV, against a bar of 0.40 and 1.71 for predicting no change", "least_change_taken_as_resolved": "0.8 eV"}}, "failed": {"a barrier's change between two metals on one substrate": "an error of 0.44 eV, against a bar of 0.40 and 0.38 for predicting no change", "work of separation": "an error in a change of 1.04 J/m², against a bar of 0.45 and 0.54 for predicting no change"}}, "known_limit": "Against measurements of liquid metals on crystals with a gap, this method's works of separation did worse than predicting no change. They are those of ideal, clean faces, and can be many times the measured ones, above all on diamond, SiC and nitrides.", "warnings": ["Nothing tests how far the two crystals would react in time, or whether this interface could be grown. Other faces, endings or oxygen contents can give very different values."], "substrate": {"formula": "ZrO2", "space_group": "Pca2_1", "lattice_lengths_A": [5.272, 5.064, 5.085], "face": "(210)", "cells_in_the_ending": 1, "outer_planes_before_relaxing": "ZrO, ZrO at 0.3 Å, O₃ at 0.7 Å, O₂ at 1.1 Å", "on_the_relaxed_bare_face": "each element's outermost atom lies at a depth of 0.0 Å for O and 0.7 Å for Zr", "hse06_gap_eV": 5.5, "r2scan_rvv10_gap_without_spin_orbit_coupling_eV": 4.39, "spin_orbit_coupling_included": true, "bare_ionisation_energy_eV": 7.57, "bare_electron_affinity_eV": 2.07}, "film": {"formula": "Cd", "space_group": "P6_3/mmc", "lattice_lengths_A": [2.981, 2.981, 5.549], "face": "(0001)", "cells_in_the_ending": 1, "outer_planes_before_relaxing": "Cd, Cd at 2.8 Å", "note": "The lattice lengths are the unstrained crystal's, and the bare levels the strained film's.", "bare_work_function_eV": 3.93}, "fit": "8 cells of Cd(0001) on 1 of ZrO₂(210), with [1-100] along [001], in 58.1 Å² and 136 atoms; the film is strained by −1.5% and −4.2% in the plane and +6.0% along its normal", "values": {"electron_barrier_eV": 1.66, "hole_barrier_eV": 3.84, "work_of_separation_J_per_m2": 0.69, "shortest_distance_across_A": 2.32, "interface_dipole_eV": 0.2}, "standard_errors": {}, "definitions": {"electron_barrier_eV": "The substrate's conduction edge less the Fermi level.", "hole_barrier_eV": "The Fermi level less the substrate's valence edge.", "work_of_separation_J_per_m2": "The energy to part the interface into two relaxed slabs, with the film still strained.", "shortest_distance_across_A": "The shortest distance between an atom of the substrate and one of the film.", "interface_dipole_eV": "How far joining raises the film's levels against the substrate's, from where a common vacuum level puts them."}, "search": ["the learned potential PET-MAD, with D3's dispersion, relaxed 32 placings, and has a work of separation of 0.83 J/m² for this one", "ZrO₂ ends, before relaxing and in one cell of its face, in ZrO, ZrO at 0.3 Å, O₃ at 0.7 Å, O₂ at 1.1 Å", "Cd ends, before relaxing and in one cell of its face, in Cd, Cd at 2.8 Å"], "other_endings": [], "bonding": "shortest distance across 2.32 Å (Cd–O, the film's atom first); contacts within 1.17 times their covalent radii and 0.7 Å of both atoms' shortest: Cd–O 3.4 per nm² at 2.32 Å, Cd–Zr 10.3 per nm² at 3.43–3.68 Å", "structure": {"cell_A": [[5.085, 0.0, 0.0], [0.0, 11.418, 0.0], [0.0, 0.0, 46.08]], "symbols": "O Zr Zr O O O O O O Zr Zr O O Zr Zr O O O O O O Zr Zr O O Zr Zr O O O O O O Zr Zr O O Zr Zr O O O O O O Zr Zr O O Zr Zr O O O O O O Zr Zr O O Zr Zr O O O O O O Zr Zr O O Zr Zr O O O O O O Zr Zr O O Zr Zr O O O O O O Zr Zr O Cd Cd Cd Cd Cd Cd Cd Cd Cd Cd Cd Cd Cd Cd Cd Cd Cd Cd Cd Cd Cd Cd Cd Cd Cd Cd Cd Cd Cd Cd Cd Cd Cd Cd Cd Cd Cd Cd Cd Cd", "substrate_atoms": 96, "positions_from_the_learned_potential_A": [[0.91, 6.38, 6.97], [2.08, 5.04, 7.79], [0.16, 10.7, 7.62], [1.18, 0.81, 6.95], [1.36, 9.08, 7.76], [3.96, 8.96, 7.94], [0.93, 3.41, 7.94], [3.45, 3.36, 8.03], [3.49, 0.03, 8.35], [2.28, 1.73, 8.39], [0.13, 7.46, 8.49], [3.49, 6.18, 8.68], [0.96, 10.99, 9.44], [2.65, 9.58, 9.37], [4.88, 3.67, 9.64], [0.99, 5.55, 9.5], [1.15, 2.08, 10.08], [3.71, 1.99, 10.29], [1.34, 8.08, 10.19], [3.89, 8.02, 10.39], [3.23, 4.45, 10.7], [2.62, 6.39, 10.73], [5.04, 0.49, 11.03], [3.32, 10.7, 11.0], [0.66, 3.89, 11.73], [2.47, 2.77, 11.8], [0.02, 8.29, 12.07], [0.74, 10.19, 12.07], [1.27, 6.56, 12.38], [3.81, 6.48, 12.55], [1.27, 1.2, 12.56], [3.81, 1.11, 12.73], [3.25, 8.91, 13.01], [2.55, 10.82, 13.04], [0.01, 4.96, 13.32], [3.25, 3.83, 13.34], [0.71, 8.34, 14.11], [2.55, 7.21, 14.12], [0.01, 1.35, 14.41], [0.71, 3.26, 14.44], [1.27, 11.06, 14.72], [3.81, 10.97, 14.88], [1.27, 5.69, 14.9], [3.81, 5.61, 15.06], [3.25, 1.98, 15.35], [2.55, 3.9, 15.37], [0.01, 9.46, 15.66], [3.25, 8.33, 15.68], [0.71, 1.41, 16.45], [2.55, 0.28, 16.46], [0.01, 5.84, 16.75], [0.71, 7.75, 16.78], [1.27, 4.13, 17.06], [3.81, 4.04, 17.22], [1.27, 10.18, 17.24], [3.81, 10.1, 17.4], [3.25, 6.47, 17.69], [2.55, 8.39, 17.71], [0.01, 2.53, 18.0], [3.25, 1.4, 18.02], [0.71, 5.9, 18.78], [2.55, 4.77, 18.8], [0.01, 10.33, 19.09], [0.71, 0.83, 19.11], [1.27, 8.62, 19.4], [3.81, 8.54, 19.56], [1.27, 3.26, 19.58], [3.8, 3.17, 19.78], [3.29, 10.97, 20.07], [2.56, 1.44, 20.02], [5.05, 6.98, 20.3], [3.23, 5.84, 20.41], [0.79, 10.44, 21.14], [2.52, 9.26, 21.1], [0.05, 3.37, 21.39], [0.7, 5.29, 21.45], [1.32, 1.74, 21.73], [3.86, 1.62, 21.92], [1.2, 7.74, 21.85], [3.73, 7.67, 22.03], [3.5, 4.15, 22.65], [2.41, 6.03, 22.44], [0.08, 0.12, 22.72], [3.47, 10.21, 22.73], [0.88, 3.52, 23.48], [2.61, 2.27, 23.5], [4.92, 7.97, 23.66], [0.96, 9.7, 23.81], [0.99, 6.35, 24.11], [3.56, 6.3, 24.15], [1.4, 0.76, 24.15], [3.89, 0.7, 24.39], [3.73, 8.86, 25.08], [2.65, 10.48, 24.62], [4.69, 4.7, 24.48], [3.34, 3.3, 25.15], [3.82, 7.32, 39.13], [2.97, 5.88, 36.19], [3.82, 7.32, 33.25], [2.95, 5.84, 30.54], [3.94, 7.82, 27.13], [3.82, 10.17, 39.13], [2.97, 8.74, 36.19], [3.82, 10.17, 33.25], [2.98, 8.71, 30.33], [4.07, 10.66, 27.95], [1.27, 8.74, 39.13], [0.43, 7.31, 36.19], [1.27, 8.74, 33.25], [0.41, 7.26, 30.04], [1.42, 9.14, 27.69], [3.82, 1.61, 39.13], [2.97, 0.17, 36.19], [3.82, 1.61, 33.25], [2.96, 0.25, 30.6], [4.36, 1.72, 26.46], [1.27, 0.18, 39.13], [0.43, 10.17, 36.19], [1.27, 0.18, 33.25], [0.45, 10.15, 30.55], [1.65, 0.65, 27.6], [3.82, 4.46, 39.13], [2.97, 3.03, 36.19], [3.82, 4.46, 33.25], [3.0, 2.96, 29.56], [4.07, 5.0, 27.77], [1.27, 3.03, 39.13], [0.43, 1.6, 36.19], [1.27, 3.03, 33.25], [0.42, 1.63, 30.34], [1.53, 3.49, 27.04], [1.27, 5.89, 39.13], [0.43, 4.46, 36.19], [1.27, 5.89, 33.25], [0.46, 4.42, 30.44], [1.48, 6.34, 26.85]], "relaxed_positions_A": [[0.91, 6.38, 6.97], [2.08, 5.04, 7.79], [0.16, 10.7, 7.62], [1.18, 0.81, 6.95], [1.36, 9.08, 7.76], [3.96, 8.96, 7.94], [0.93, 3.41, 7.94], [3.45, 3.36, 8.03], [3.49, 0.03, 8.35], [2.28, 1.73, 8.39], [0.13, 7.46, 8.49], [3.49, 6.18, 8.68], [0.96, 10.99, 9.44], [2.65, 9.58, 9.37], [4.88, 3.67, 9.64], [0.99, 5.55, 9.5], [1.15, 2.08, 10.08], [3.71, 1.99, 10.29], [1.34, 8.08, 10.19], [3.89, 8.02, 10.39], [3.23, 4.45, 10.7], [2.62, 6.39, 10.73], [5.04, 0.49, 11.03], [3.32, 10.7, 11.0], [0.66, 3.89, 11.73], [2.47, 2.77, 11.8], [0.02, 8.29, 12.07], [0.74, 10.19, 12.07], [1.27, 6.56, 12.38], [3.81, 6.48, 12.55], [1.27, 1.2, 12.56], [3.81, 1.11, 12.73], [3.25, 8.91, 13.01], [2.55, 10.82, 13.04], [0.01, 4.96, 13.32], [3.25, 3.83, 13.34], [0.71, 8.34, 14.11], [2.55, 7.21, 14.12], [0.01, 1.35, 14.41], [0.71, 3.26, 14.44], [1.27, 11.06, 14.72], [3.81, 10.97, 14.88], [1.27, 5.69, 14.9], [3.81, 5.61, 15.06], [3.25, 1.98, 15.35], [2.55, 3.9, 15.37], [0.01, 9.46, 15.66], [3.25, 8.33, 15.68], [0.71, 1.41, 16.45], [2.55, 0.28, 16.46], [0.01, 5.84, 16.75], [0.71, 7.75, 16.78], [1.27, 4.13, 17.06], [3.81, 4.04, 17.22], [1.27, 10.18, 17.24], [3.81, 10.1, 17.4], [3.25, 6.47, 17.69], [2.55, 8.39, 17.71], [0.01, 2.53, 18.0], [3.25, 1.4, 18.02], [0.71, 5.9, 18.78], [2.55, 4.77, 18.8], [0.01, 10.33, 19.09], [0.71, 0.83, 19.11], [1.27, 8.62, 19.4], [3.81, 8.54, 19.56], [1.27, 3.26, 19.58], [3.81, 3.16, 19.77], [3.28, 10.97, 20.05], [2.56, 1.45, 20.06], [5.03, 6.98, 20.32], [3.22, 5.82, 20.39], [0.78, 10.44, 21.13], [2.51, 9.26, 21.12], [0.06, 3.36, 21.42], [0.7, 5.29, 21.43], [1.33, 1.73, 21.74], [3.87, 1.63, 21.92], [1.19, 7.74, 21.84], [3.71, 7.64, 22.03], [3.54, 4.16, 22.64], [2.39, 6.01, 22.48], [0.07, 0.13, 22.76], [3.48, 10.16, 22.72], [0.95, 3.59, 23.45], [2.65, 2.27, 23.57], [4.87, 7.99, 23.68], [0.94, 9.73, 23.79], [0.98, 6.39, 24.1], [3.55, 6.29, 24.18], [1.38, 0.79, 24.19], [3.87, 0.66, 24.36], [3.7, 8.85, 25.08], [2.63, 10.5, 24.61], [4.71, 4.71, 24.47], [3.43, 3.3, 25.12], [3.65, 8.19, 39.22], [2.8, 6.76, 36.28], [3.65, 8.19, 33.34], [2.81, 6.75, 30.48], [3.65, 8.24, 27.31], [3.65, 11.04, 39.22], [2.8, 9.61, 36.28], [3.65, 11.05, 33.34], [2.81, 9.59, 30.34], [3.66, 11.13, 27.82], [1.11, 9.62, 39.22], [0.26, 8.19, 36.28], [1.11, 9.62, 33.34], [0.26, 8.18, 30.42], [1.1, 9.64, 27.61], [3.65, 2.48, 39.22], [2.8, 1.05, 36.28], [3.65, 2.48, 33.34], [2.8, 1.06, 30.52], [3.68, 2.51, 27.29], [1.11, 1.05, 39.22], [0.26, 11.04, 36.28], [1.11, 1.06, 33.34], [0.28, 11.04, 30.47], [1.12, 1.08, 27.28], [3.65, 5.34, 39.22], [2.8, 3.9, 36.28], [3.65, 5.34, 33.34], [2.82, 3.88, 30.2], [3.66, 5.44, 27.76], [1.11, 3.91, 39.22], [0.26, 2.48, 36.28], [1.11, 3.91, 33.34], [0.26, 2.48, 30.42], [1.13, 3.95, 27.53], [1.11, 6.76, 39.22], [0.26, 5.33, 36.28], [1.11, 6.76, 33.34], [0.29, 5.33, 30.44], [1.14, 6.78, 27.11]], "largest_force_eV_per_A": 0.051}, "run_times": ["structure search with the learned potential PET-MAD and D3 (136 atoms): 261 s on 16 vCPUs (Intel Xeon).", "r²SCAN+rVV10 potentials and edges of a bulk crystal in our DFT code (12 atoms): 8 s on 16 vCPUs (Intel Xeon).", "HSE06 band edges of a bulk crystal in our DFT code (12 atoms): 8 s on 16 vCPUs (AMD EPYC).", "r²SCAN+rVV10 relaxation of a slab in our DFT code, 3 runs (40 to 136 atoms): 25 to 3,200 s each on 16 vCPUs (AMD EPYC, Intel Xeon).", "r²SCAN+rVV10 single point of a slab in our DFT code, 3 runs (40 to 136 atoms): 68 to 441 s each on 16 vCPUs (AMD EPYC, Intel Xeon)."]}